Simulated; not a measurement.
{"property": "local vibrational modes of a defect", "host": "bixbyite In₂O₃", "formula": "In2O3", "defect": "Ga on a site of In paired with N on a site of O", "symbol": "Ga_In–N_O", "charge": "0", "space_group_of_the_host": "Ia-3", "series": ["Local modes of N on a site of O paired with another defect, in bixbyite In₂O₃", "Local modes of Ga_In–N_O in bixbyite In₂O₃, by charge", "Local modes of Ga_In–N_O(0) across hosts"], "method": "Every value is calculated by DFT, and not measured, in the plane-wave PAW program VASP 6.6.1, and is in the meta-GGA r²SCAN unless it's under another method's name. The cell has 80 sites, on the lattice of r²SCAN in our DFT code, with one mean-value k-point, a cutoff of 500 eV and the PAW files Ga_d_GW, In_d, N_GW_new and O_GW_new. Each run began with a rough one in PBEsol. The form and spin that it starts from were the lowest at this charge in HSE06, in a search of many sites, shapes and spins in our DFT code, on an earlier build, in which this charge is stable for some Fermi levels. That leaves out states whose carrier spreads into the host's bands. Such a search misses a lower form in about 4% of cases. r²SCAN relaxed that start, and moved the light atom (N#1) by ±0.02 Å along three axes. The other force constants began as the perfect supercell's in r²SCAN, with guessed springs for new bonds. Those that a local mode needs were then calculated, by further moves along it, until at least 95% of it lay along calculated moves. That analysis is by our own code. To compare methods, the screened hybrid HSE06 and the GGAs PBEsol and RPBE were each set to relax the defect in that cell, and to move one light atom there along its stiffest axis. All keep that one lattice. Each method's own would change its values. There is no dispersion term, spin–orbit coupling, temperature or zero-point expansion of the lattice.", "lab_check": "For modes of heavier atoms, r²SCAN passed a check against 45 measured lines in semiconductors, with none in an oxide. It found no mode for one. Its harmonic values of the rest were 2.0% off on average and 9% at worst, and its changes between defects in one host were 8% off, with the right sign in 269 of the 270 that were over 3%. HSE06 was about 2% off, and PBEsol and RPBE 3 to 4% too low. Over both H and heavier atoms, 45 isotope shifts were 4.6% off. Most of the measured lines were read in abstracts, reviews and tables, and no mode in a gap of the host's bands was among them.", "known_error": "In 95 defects in oxides, nitrides and other crystals with wide gaps, a cell of about twice this size changed local modes by 0.5% on average and 2.6% at most, but for one that relaxed otherwise. A 2×2×2 k-mesh changed those of about 120 defects by 0.2% on average and 3% at most. Harder PAW files at 950 eV changed 115 defects' modes by 0.5% on average and 7% at most. Moving every atom changed three defects' by at most 0.2%. A mode near a band's edge can count as local in one cell and not in another, and one can be missed if it's weakly localised, above all in a gap, or if it lies mostly on a displaced neighbour. Under 1,000 cm⁻¹ HSE06's values, which come from its forces, are now and then rough. ", "definitions": "A local mode here lies outside the perfect crystal's phonon bands (over 1% above their top, or in a gap and 2.5% clear of them), and has at least 30% of its kinetic energy on the light atoms and their neighbours. The defect's other atoms may have modes of their own, which are given apart, and only where they were calculated and lie over 2% above the bands. The point group is that of the atoms within about 3 Å of the defect, to 0.05 Å. Modes that it makes degenerate are given as one, at their mean, since the cell's shape and its k-points can split them, and can lower the point group too. Wavenumbers are harmonic unless they're called anharmonic, and are for each element's commonest isotope. Whether a mode shows in infrared absorption or Raman scattering isn't calculated. A light atom's force constants and own wavenumbers are with every other atom held, along its three principal axes, and aren't lines of a spectrum. Its quartiles are those of the wavenumbers among which its kinetic energy along that axis is shared once all atoms move. Inside the host's bands these are rough, since they rest mostly on the perfect crystal's force constants, and are no sharp lines. A small v is a vacancy.", "notes": ["The perfect host's force constants were calculated with the PAW file In_d_GW in place of In_d.", "In the search this charge was stable over less than 0.15 eV of Fermi levels in HSE06, so it may not occur in equilibrium."], "structure_in_r²SCAN": {"shape": "One N lies on a 4-fold site of O, with 1 Ga at 2.01 Å, 3 In at 2.18 to 2.43 Å and 2 O at 2.67 to 2.74 Å. One Ga lies on a 6-fold site of In, with 5 O at 1.98 to 2.25 Å and 1 N at 2.01 Å. Those two atoms are 2.01 Å apart.", "point_group": "C1", "atoms_Å": {"N#1": "0.000 0.000 0.000", "Ga#2": "0.627 -1.224 -1.464", "In#3": "0.915 1.671 1.052", "In#4": "-1.614 -1.199 1.034", "In#5": "-1.673 1.348 -1.145", "O#6": "-0.656 0.194 -2.585"}, "largest_force_left_eV/Å": 0.008}, "electrons_in_r²SCAN": {"net_spin_μB": 1, "moments_in_the_atoms'_spheres_μB": {"N#1": 0.58, "O#6": 0.08}, "least_gap_within_one_spin_at_the_k_point_eV": 1.46, "energies_of_other_net_spins_above_it_unrelaxed_eV": {"3 μB": 2.27}}, "top_of_the_host's_phonon_bands_in_r²SCAN": "628 cm⁻¹, from the force constants of a perfect cell of 160 sites. Those lack the long-range field of the longest longitudinal optical waves, which may lie higher, or in a gap. Without that field a gap among the optical bands can also close, and a mode in it then isn't listed.", "local_modes": "In r²SCAN none was found about N#1, whose motion is shared among the host's own modes, or only weakly localised.", "light_atoms_in_r²SCAN": [{"atom": "N#1", "neighbours_Å": {"Ga#2": 2.008, "In#3": 2.176, "In#4": 2.261, "In#5": 2.435, "O#6": 2.674}, "principal_axes": [{"axis": "0.20 0.85 0.49", "force_constant_eV/Å²": 16.6, "own_wavenumber_cm⁻¹": 568, "quartiles_cm⁻¹": [560, 610, 620]}, {"axis": "0.85 0.10 -0.52", "force_constant_eV/Å²": 9.38, "own_wavenumber_cm⁻¹": 427, "quartiles_cm⁻¹": [390, 410, 470]}, {"axis": "-0.49 0.52 -0.70", "force_constant_eV/Å²": 6.65, "own_wavenumber_cm⁻¹": 359, "quartiles_cm⁻¹": [260, 320, 430]}]}], "own_wavenumber_of_N#1_along_its_stiffest_axis": {"by_method_cm⁻¹": {"r²SCAN": 568, "HSE06": 566, "PBEsol": 549, "RPBE": 570}, "methods'_range_as_%_of_their_mean": 3.8}, "bonds_by_method_Å": {"N#1–Ga#2": {"r²SCAN": 2.008, "HSE06": 2.008, "PBEsol": 2.004, "RPBE": 2.005}}, "host_crystal": {"primitive_cell_Å": ["5.0785 5.0785 5.0785", "5.0785 -5.0785 -5.0785", "-5.0785 5.0785 -5.0785"], "supercell_matrices": {"80 sites": [[1, 0, 1], [0, 1, 1], [-1, -1, 0]]}}, "run_times": ["r²SCAN relaxation, force constants and local modes, in VASP, in the small cell (80 atoms): 2,714 s on 16 vCPUs (Intel Xeon).", "HSE06 relaxation and displacements, in VASP, in the small cell (80 atoms): 3,397 s on 32 vCPUs (AMD EPYC).", "PBEsol relaxation and displacements, in VASP, in the small cell (80 atoms): 832 s on 16 vCPUs (AMD EPYC).", "RPBE relaxation and displacements, in VASP, in the small cell (80 atoms): 882 s on 16 vCPUs (AMD EPYC).", "r²SCAN single point at another spin, in VASP, in the small cell (80 atoms): 370 s on 16 vCPUs (AMD EPYC)."]}